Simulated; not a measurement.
{"formula": "InW4Se8", "space_group": "F-43m", "property": "band gap", "method": {"name": "HSE06, without phonons or spin–orbit coupling", "program": "dft", "known_error": "We have no test on such magnets, and in our tests on 44 magnetic insulators of 3d metals HSE06 missed the measured gap by 0.7 eV on average."}, "notes": ["The least direct gap is taken within one spin.", "Spin–orbit coupling, which is left out, may change this gap.", "An atomic sphere holds only a third to three quarters of a 4d or 5d ion's spin.", "The remaining notes are on the crystal's structure and ground state.", "r²SCAN can choose the wrong magnetic order, or give one to a crystal that really has none."], "caution": "Some of these results are doubtful; see the notes after them.", "values": {"band_gap_eV": 0.91, "gap_type": "between opposite spins", "valence_top_at": "L", "conduction_bottom_at": "L", "least_direct_gap_eV": 0.99, "least_direct_gap_at": "L", "band_gap_with_spin_orbit_eV": null, "sizes_of_the_largest_moments_within_atomic_spheres_μB": {"W": 0.18}}, "structure": {"cell": {"a": 10.37}, "sites": [["In", "4a", 0, 0, 0], ["W", "16e", 0.4015, 0.4015, 0.4015], ["Se", "16e", 0.1413, 0.1413, 0.1413], ["Se", "16e", 0.6349, 0.6349, 0.6349]], "relaxed_in": "r²SCAN", "starting_structure": "a guess, made by putting other elements into a known structure and scaling its cell"}, "ground_state": {"method": "r²SCAN", "program": "dft", "energy_above_hull_meV_per_atom": 100, "band_gap_eV": 0.42, "band_gap_with_spin_orbit_eV": 0.28, "magnetic_order": "ferromagnetic", "kind_of_order_is_decided_in_this_method": false}, "notes_on_the_results": {"notes": ["The valence top is in the majority spin, and the conduction bottom in the other.", "HSE06 can hold up moments and open a false gap in a compound of a 4d or 5d metal that is really a metal, as many ruthenates and molybdates are.", "HSE06 with spin–orbit coupling isn't set up here for magnets. The change that the coupling makes in r²SCAN would leave a gap of 0.78 eV, but what it does to this partly filled shell there needn't hold in HSE06.", "The remaining notes are on the crystal's structure and ground state.", "The magnetic order is undecided, since the lowest states are too close to rank with confidence.", "A distortion to a lower symmetry strains the crystal by up to 1.4% and shifts atoms by up to 0.07 Å, which is averaged out in the structure that is given."]}, "run_times": {"this_property": ["HSE06 single point with band energies (13 atoms, 3×3×3 k-mesh, bands at 3 k-points, spin-polarised): 96 s on 16 vCPUs (Intel Xeon).", "PBEsol+U single point (13 atoms, 2×2×2 k-mesh, spin-polarised): 13 s on 4 vCPUs (Intel Xeon).", "HSE06 single point (13 atoms, 3×3×3 k-mesh, spin-polarised): 34 s on 16 vCPUs (Intel Xeon).", "Together these used 36 vCPU-minutes."]}}